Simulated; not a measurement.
{"formula": "La3Ge6N11", "space_group": "P4bm", "property": "lattice thermal conductivity", "of": {"temperature_K": 300}, "method": {"name": "the phonons' Boltzmann equation with three-phonon, four-phonon and isotope scattering, and wave-like tunnelling between branches, on forces from r²SCAN", "program": "The DFT code, phono3py 4.13 and FourPhonon 1.3, with our own scripts for the force constants", "known_error": "Our test against measurement left out runs that failed such a check."}, "notes": ["The crystal is taken as perfectly ordered, and any mixing of its elements on one kind of site, as in a solid solution, would usually lower the conductivity, and greatly if their masses differ widely.", "An element's sites are numbered in the order in which the structure lists them.", "Wavevectors q are in the reciprocal axes of the conventional cell.", "The remaining notes are on the crystal's structure and ground state.", "The gap in r²SCAN is typically 20 to 30% too narrow, by our tests."], "caution": "Some of these results are doubtful; see the notes after them.", "structure": {"cell": {"a": 10.536, "c": 5.115}, "sites": [["La", "2a", 0, 0, 0], ["La", "4c", 0.1797, 0.6797, 0.0108], ["Ge", "4c", 0.3811, 0.8811, 0.063], ["Ge", "8d", 0.079, 0.2084, 0.547], ["N", "2b", 0.5, 0, 0.1143], ["N", "4c", 0.3487, 0.8487, 0.7108], ["N", "8d", 0.0788, 0.2214, 0.1877], ["N", "8d", 0.0804, 0.8177, 0.678]], "relaxed_in": "r²SCAN", "starting_structure": "a guess, made by putting other elements into another crystal's structure, and relaxing or resizing it with learned potentials"}, "values": {"conductivity_W_per_m_K": null}, "ground_state": {"method": "r²SCAN", "program": "dft", "energy_above_hull_meV_per_atom": 0, "magnetic_order": "none"}, "notes_on_the_results": {"notes": ["The conductivity isn't settled, since the mesh of phonons is too coarse for it.", "The solution itself came to 2.56 W/(m K), as a mean over directions. That and the figures below may be far off, and count as no values. The force constants were fitted to the forces in 36 randomly displaced supercells, with Born charges found by perturbation theory with r²SCAN.", "By direction, the solution came to 2.09 W/(m K) in the plane of a and b, and 3.52 along c.", "The heat capacity is 2.12 MJ/(m³ K). In displacements as large as classical thermal motion's, the cubic forces are 14% of the harmonic ones. The strongest bonds set that figure, which says little of a loosely held atom. Over all the modes, most of which carry little heat, the phonons' widths are on average 2.8% of their frequencies, and would be 1.8% without four-phonon scattering. Four-phonon collisions make 11% of the scattering of those that carry the heat.", "Half of the heat is carried by phonons below 44 cm⁻¹, and nine tenths below 218, in a spectrum that reaches 1003 and whose widest gap runs from 879 to 983. Half is carried by free paths of over 37 nm, in modes that hold 0.25% of the heat capacity. Half is carried by phonons that are faster than 2.9 km/s, and half by those that live longer than 14 ps. These medians follow whichever modes still carry the heat, so more scattering can raise them.", "By frequency, in steps of 50 cm⁻¹ from zero, the shares of the heat are 68, 14, 3, 5, 2, 2, 1 and 2%, with 3% above 400. By branch, counted from the lowest at each wavevector, the first 6 carry 41, 24, 11, 1, 2 and 1%, and the other 114 together 21%.", "These are the 8 modes with the largest shares of the heat on this mesh of 81 wavevectors, each with its number of equivalent wavevectors, its frequency, speed and lifetime, and their joint share: branch 1 at q = (1/3, 0, 0), ×4, 34 cm⁻¹, 3.0 km/s, 43 ps, 14.6%; branch 2 at q = (0, 0, 1/9), ×2, 24 cm⁻¹, 3.1 km/s, 110 ps, 11.0%; branch 1 at q = (0, 0, 1/9), ×2, 24 cm⁻¹, 3.1 km/s, 110 ps, 11.0%; branch 3 at q = (0, 0, 1/9), ×2, 45 cm⁻¹, 5.8 km/s, 24 ps, 8.4%; branch 1 at q = (1/3, 0, 1/9), ×8, 43 cm⁻¹, 2.9 km/s, 11 ps, 5.6%; branch 1 at q = (1/3, 1/3, 1/9), ×8, 49 cm⁻¹, 2.6 km/s, 11 ps, 4.0%; branch 2 at q = (1/3, 1/3, 0), ×4, 46 cm⁻¹, 2.5 km/s, 17 ps, 3.0%; branch 1 at q = (1/3, 1/3, 0), ×4, 44 cm⁻¹, 2.7 km/s, 13 ps, 2.8%. The modes nearest Γ also stand for the longer waves that the mesh misses, so their shares, and those of the lowest frequencies, depend on the mesh.", "It would be 12% higher without four-phonon scattering, 1% higher with one isotope of each element, and the same by relaxation times, which treat every collision as resisting the flow. Tunnelling between modes gives 18% of it, or 0.46 W/(m K), which is left out of the shares of the heat above. Our own correction for the longest sound waves, which phono3py's mesh samples poorly, gives 16% of the conductivity. In grains of 100 nm, whose walls scatter every phonon, it is 1.70 W/(m K), or 66% as much. That includes 0.47 W/(m K) of tunnelling, which was calculated again with the walls' scattering added to the modes' widths. Of the heat in those grains, tunnelling aside, half is carried below 50 cm⁻¹ and nine tenths below 299, and the lowest three branches carry 60%. With tunnelling, the conductivity within such a grain is 1.59 W/(m K) along a, 1.59 along b and 1.92 along c. Tunnelling isn't calculated again for the mean values without four-phonon scattering and with one isotope of each element, but is held at 0.46 W/(m K).", "By the fitted force constants, the lowest optical mode at Γ is 64 cm⁻¹, moving the atoms mostly along c, with 74% of its kinetic energy on La (72% on La2), 15% on Ge (13% on Ge2) and 11% on N; and the lowest mode of the waves that double the cell, at X, is 49 cm⁻¹, moving the atoms mostly along c, with 55% of its kinetic energy on La (45% on La2 and 10% on La1), 33% on Ge (23% on Ge2) and 12% on N. A mode can be low because its atoms are heavy, so these shares needn't show which atom is held most loosely.", "The widths and the four-phonon share may be too high, and the conductivity too low, since the crystal has stiff bonds, with phonons up to 1003 cm⁻¹, and where such bonds swing, as in a molecular ion, this method can overstate four-phonon scattering.", "A separate calculation of its harmonic spectrum, by frozen waves, found no imaginary mode at its own wavevectors."]}, "run_times": {"this_property": ["Drawing of randomly displaced supercells: 2 s on 4 vCPUs (AMD EPYC).", "r²SCAN single point, 36 runs: from 12 s (160 atoms, 1 k-point) to 71 s (200 atoms, 4 k-points) on 16 vCPUs, summing to 18 min.", "r²SCAN single point, 4 runs (120 atoms, 1 k-point): 23 to 32 s each on 4 vCPUs, summing to 1.9 min.", "r²SCAN DFPT permittivity and Born charges with their ground state (40 atoms, 24 k-points, further k-points of its own for the field's response): 46 s on 16 vCPUs (AMD EPYC).", "phono3py and FourPhonon, phonon Boltzmann transport with three-phonon scattering and randomly sampled four-phonon processes, after a fit of force constants to given forces (40 atoms, 81 three-phonon q-points): 4.6 min on 16 vCPUs (AMD EPYC).", "Together these used 6.4 vCPU-hours."]}}